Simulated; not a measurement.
{"reaction": "AlH(CH3)(OH) + H2O → AlH(OH)2 + CH4", "what": "Protolysis in the gas: the OH of H2O takes the place of CH3 on Al, and that leaves with its H.", "about": "One reaction of two uncharged molecules in the gas. The first is a precursor for atomic layer or chemical vapour deposition, a fragment of one or the product of its earlier exchanges, and the other a co-reactant, etchant, by-product or radical that it may meet. Such reactions run where doses overlap, and are only analogues of those on a surface. The reaction was listed by rule, so the same pair may react faster in another way, and its molecules may never have been made. Each is taken as a monomer, though some, such as BH3 and many of Al's, dimerise. Formulas show which atoms are joined, and no multiple bonds.", "method": {"program": "PySCF 2.15.1, in Gaussian basis sets with density fitting. Elements beyond Kr have scalar-relativistic core potentials, and lighter ones no relativity.", "search": "The learned potential OrbMol-v2 searched each molecule's shapes, conformers and spins. It sought the path from random guesses with the bonds half made, and by drawing the free molecules together, and followed each saddle down on both sides. Isomers of one complex are taken to interconvert freely.", "structures": "The lowest few forms of each molecule and the lowest path's saddles were relaxed in ωB97X-D3(BJ), in def2-TZVP with def2-SVP on C and H. So were that path's intermediates, and the reactants' complex and the deepest one where the potential binds them by over 34 kJ/mol, in one whole spin. That functional also gave the harmonic vibrations (by finite differences), the dipoles, the Mayer bond orders and the Hirshfeld charges, whose free atoms are spherical, spin-restricted Hartree–Fock ones.", "energies": "Single points on those structures in def2-TZVPD, with no counterpoise correction. ωB97M-V is the main method, and each molecule has the spin that is lowest in it. Open shells are unrestricted, and so is a singlet saddle, pair's complex or molecule with a partly filled d shell, where ωB97X-D3(BJ) finds that lower. Those states were tested for stability only in that functional, from which the others start. The d⁰ molecules of Cr, Ru and Os were tested too, unless a doubt says otherwise, but are taken as open shells only where all four functionals prefer that by 8 kJ/mol or more, since exact exchange favours it. Other singlet molecules are restricted and untested. r²SCAN has no exact exchange, and usually puts barriers too low. Spin–orbit coupling is left out, but for the levels of free O, OH and halogen atoms, which are from separate first-order PBE0 runs in our DFT code.", "CCSD(T)": "On restricted Hartree–Fock orbitals with a frozen core, in def2-TZVPP, plus MP2's change on going to def2-QZVPP. It isn't extrapolated to a complete basis. Transition metals' outer s and p shells, and the d shells of Ga to Br and In to I, are correlated in these valence bases with no counterpoise correction, which overbinds their saddles and complexes (by up to 26 kJ/mol, or 39%, in a few tests in MP2).", "thermal_terms": "Ideal gases at 1 bar, of rigid rotors with unscaled harmonic vibrations, each in one conformer. The entropy of modes under about 100 cm⁻¹ is damped by Grimme's formula. All the methods share these terms.", "rates": "Transition-state theory from the free reactants over each saddle, with Eckart's tunnelling. That is in series with their meeting, as hard spheres 5 Å across, and with the products' parting, by detailed balance with such a meeting (or for a single product, with its falling apart at kT/h). They're forward rates, in the limit of high pressure, with any complex in a steady state. An error of 10 kJ/mol changes one eightfold at 300 °C. The shared entropies' error can be tenfold too, and isn't in the spread."}, "known_errors": ["Against measurements on small molecules, ωB97M-V missed three of our five marks. Its reaction enthalpies are off by 7 kJ/mol on average (8%) in 27 cases with no transition metal, which passed, and by 20 (24%) in 14 with one, which missed. Its 16 rates of abstraction are off threefold on average, which passed. Its 12 other rates are off twentyfold, and their changes between like cases by 106%, which missed. The worst are its only two of transition metals: Ti(NMe2)4 with NH3 is ten million times too slow, for no known reason, and Fe(CO)4 with H2, which changes spin, 20,000 times too fast. Its 20 activation energies are off by 7 kJ/mol (42%), which missed. In that order CCSD(T), which lacks that Ti case, is off by 6%, 16%, elevenfold, eightfold and 21%. Four more cases have no calculated rate. Nearly all the rates are of silanes and germanes, and none is of Mo, W, Ru, Rh or Ir, nor of an exchange between centres, a silylation, an addition to an oxo or a transfer of O.", "In 47 random cases with a rate, most of them small, a separate search from other random starts gave one over ten times higher in 1 (2%), by 300,000 times, and over ten times lower in 2.", "DFT refines only the potential's lowest saddle for a stage, unless that fails. "], "molecules": {"AlH(CH3)(OH)": {"spin": "singlet", "reacting_bonds": ["Al–C 1.94 Å, order 1.09"], "charges_e": ["Al +0.59"], "dipole_D": 0.61, "symmetry_number": 1}, "H2O": {"spin": "singlet", "reacting_bonds": ["H–O 0.96 Å, order 1.00"], "dipole_D": 2.05, "symmetry_number": 2}, "AlH(OH)2": {"spin": "singlet", "reacting_bonds": ["Al–O 1.70 Å, order 1.20"], "charges_e": ["Al +0.64"], "dipole_D": 1.34, "symmetry_number": 1}, "CH4": {"spin": "singlet", "reacting_bonds": ["H–C 1.10 Å, order 1.00"], "dipole_D": 0.0, "symmetry_number": 12}}, "reaction_enthalpy_at_298_K_kJ_mol": {"ωB97M-V": -138.9, "PW6B95-D3(BJ)": -141.1, "PBE0-D3(BJ)": -133.1, "r²SCAN-D4": -143.3, "CCSD(T)": -141.7, "range": "10.2 kJ/mol, 7% of their mean size", "signs": "agree"}, "of_which_zero_point_kJ_mol": 4.2, "reaction_entropy_at_298_K_J_mol_K": -18.5, "ωB97M-V_reaction_free_energy_at_1_bar_kJ_mol": {"100 °C": -132.3, "200 °C": -130.8, "300 °C": -129.3, "400 °C": -127.7}, "paths": [{"whole_spin": "singlet", "tries": 264, "path": "The lowest found. A lower one may exist.", "stages": [{"saddle_between": "the reactants' complex and the products' complex, by descents in DFT", "imaginary_mode_cm-1": "1285i", "enthalpy_over_the_free_reactants_at_298_K_kJ_mol": {"ωB97M-V": -7.6, "PW6B95-D3(BJ)": -7.9, "PBE0-D3(BJ)": -16.7, "r²SCAN-D4": -27.5, "CCSD(T)": -3.8, "range": "23.7 kJ/mol, 187% of their mean size", "signs": "agree"}, "of_which_zero_point_kJ_mol": 0.5, "entropy_at_298_K_J_mol_K": -149.3, "parting": ["Al–C 2.11 Å, order 0.68", "H–O 1.19 Å, order 0.49"], "forming": ["Al–O 1.87 Å, order 0.67", "H–C 1.48 Å, order 0.37"], "other_bonds_between_the_two": ["Al–H 1.80 Å, order 0.15"], "charge_on_the_first_reactants_atoms_e": -0.04, "structure_Å": "Al 0.00 0.00 0.00; C 0.16 0.95 1.88; H -0.71 1.57 1.60; H -0.16 0.26 2.68; H 0.87 1.67 2.31; H -0.94 -1.27 0.07; O -0.12 1.15 -1.27; H -0.82 1.14 -1.92; O 1.83 -0.26 0.28; H 2.42 0.25 -0.28; H 1.33 0.40 1.15"}], "lowest_complexes_found": [{"what": "the reactants' complex", "enthalpy_over_the_free_reactants_at_298_K_kJ_mol": {"ωB97M-V": -74.6, "PW6B95-D3(BJ)": -73.3, "PBE0-D3(BJ)": -74.3, "r²SCAN-D4": -78.4, "range": "5.1 kJ/mol, 7% of their mean size", "signs": "agree"}, "entropy_at_298_K_J_mol_K": -133.7, "parting": ["Al–C 1.95 Å, order 1.06", "H–O 0.98 Å, order 0.93"], "forming": ["Al–O 2.02 Å, order 0.46", "H–C 3.68 Å, order 0.00"], "charge_on_the_first_reactants_atoms_e": -0.24}]}], "rates": {"°C": [100, 200, 300, 400], "log10_rate_constant_cm3_per_molecule_and_s": {"ωB97M-V": [-13.1, -13.2, -13.1, -13.1], "PW6B95-D3(BJ)": [-13.1, -13.1, -13.1, -13.0], "PBE0-D3(BJ)": [-11.9, -12.1, -12.3, -12.4], "r²SCAN-D4": [-10.4, -11.0, -11.3, -11.5], "CCSD(T)": [-13.6, -13.6, -13.5, -13.4], "range": [3.2, 2.6, 2.2, 1.9]}, "ωB97M-V_log10_chance_per_collision": [-3.9, -4.0, -4.0, -4.0], "ωB97M-V_limited_at_300_°C_by": "a saddle", "ωB97M-V_tunnelling_factor_at_the_highest_saddle": [1.0, 1.0, 1.0, 1.0]}, "doubts": ["Some of these results are doubtful; see the notes after them."], "notes_on_the_results": {"doubts": ["Its highest saddle lies below the free reactants in electronic energy, where transition-state theory overstates the rate. No barrier was sought on the way into the complex before it."]}, "run_times": ["search over shapes, conformers and spins, with the learned potential OrbMol-v2, 4 runs (3 to 8 atoms): 9 to 26 s each on 4 vCPUs (AMD EPYC, Intel Xeon).", "ωB97X-D3(BJ) relaxations and vibrations, and single points in four functionals, in PySCF, 4 runs (3 to 8 atoms): 15 to 146 s each on 4 vCPUs (AMD EPYC).", "search for a reaction's path, with the learned potential OrbMol-v2, 2 runs (11 atoms): 249 to 252 s each on 16 vCPUs (AMD EPYC, Intel Xeon).", "ωB97X-D3(BJ) saddle search and vibrations, and single points in four functionals, in PySCF (11 atoms): 954 s on 4 vCPUs (Intel Xeon).", "ωB97X-D3(BJ) relaxation of a complex, its vibrations, and single points in four functionals, in PySCF (11 atoms): 385 s on 4 vCPUs (Intel Xeon).", "CCSD(T) in a triple-zeta basis, and MP2 in that and a quadruple-zeta one, in PySCF (11 atoms): 356 s on 8 vCPUs (AMD EPYC).", "CCSD(T) in a triple-zeta basis, and MP2 in that and a quadruple-zeta one, in PySCF, 4 runs (3 to 8 atoms): 5 to 109 s each on 4 vCPUs (AMD EPYC)."]}